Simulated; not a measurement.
{"series": "Wet etching by F⁻, with 3 further water molecules: Si(OH)₂ in a ring of NH and SiH₂", "what_changes": "the ring's size", "about": "These values are gathered from the members' own records, and the series may have further members that aren't given here. A pair of members is compared in the methods that have both. The methods disagree on it if two put it in opposite orders, each by more than any stated margin, and it's otherwise too close to tell if one is within that margin. Signs are counted likewise. A percentage is null where the mean size is within the margin. Agreement between methods doesn't show that they're right.", "quantities": [{"quantity": "the free-energy barrier at 25 °C, in kJ/mol, as the largest rise from the separate reactants, their complex or an intermediate", "methods_and_checks": ["Each cluster is a free molecule, whose name gives the bond that breaks after a dash, or as atoms 1 and 2 of its SMILES, and one step's rate isn't a film's etch rate. The functionals' values are def2-TZVPD single points by PySCF 2.15.1, in SMD water unless another continuum is named, on B3LYP-D4's structures, which a learned potential proposed, and with B3LYP-D4's vibrations. Any CCSD(T) is Psi4 1.11's DLPNO, with MP2's correction to the basis limit and ωB97M-V's solvation. The separate reactants are the cluster alone, and the etchant with its waters, each at 1 mol/L but for water, which is pure. Every method's barrier is along the path whose top is the lowest found by ωB97M-V, though it may start from a minimum beside that path, and every method's highest free energy is on that same path, which needn't be the lowest by the other methods. These calculations missed their check against measurements. ωB97M-V's barriers are 13 kJ/mol (17%) off on average for molecules in water, and order 49 of 53 clearly different pairs rightly, but its differences are about as far off as the measured ones are large. Against films' etch rates it's 27 kJ/mol (30%) off for Si, Ge and their compounds, and 44 (54%) too low for metals' oxides. It orders only 24 of 35 clear pairs of films rightly, and wrongly makes nitride faster than silica in dilute HF, and Ge slower than Si in H₂O₂."], "members": [{"member": "Si(OH)₂–NH in the ring Si(OH)₂NH(SiH₂NH)", "note": "Associative.", "ωB97M-V": 34.0, "PBE0-D3(BJ)": 37.8, "r²SCAN-D4": 29.9, "LC-ωPBE-D3(BJ)": 41.1, "CCSD(T)": 38.8, "ωB97M-V in C-PCM": 36.3}, {"member": "Si(OH)₂–NH in the ring Si(OH)₂NH(SiH₂NH)₂", "note": "Associative.", "ωB97M-V": 68.6, "PBE0-D3(BJ)": 64.0, "r²SCAN-D4": 52.7, "LC-ωPBE-D3(BJ)": 72.5, "ωB97M-V in C-PCM": 63.7}, {"member": "Si(OH)₂–NH in the ring Si(OH)₂NH(SiH₂NH)₃", "note": "Associative.", "ωB97M-V": 75.2, "PBE0-D3(BJ)": 76.2, "r²SCAN-D4": 60.8, "LC-ωPBE-D3(BJ)": 82.6, "ωB97M-V in C-PCM": 70.9}], "agreement": {"margin": 4.0, "all methods": {"on_each_member's_sign": {"agree": 3, "disagree": 0}, "on_each_pair's_order": {"agree": 3, "disagree": 0}}, "PBE0-D3(BJ) against ωB97M-V": {"on_each_member's_sign": {"agree": 3, "disagree": 0}, "on_each_pair's_order": {"agree": 3, "disagree": 0}, "mean_difference": 0.0667, "mean_absolute_difference_as_percent_of_the_mean_size": 5.3, "mean_absolute_difference_in_changes_between_members_as_percent_of_their_mean_size": 20.4}, "r²SCAN-D4 against ωB97M-V": {"on_each_member's_sign": {"agree": 3, "disagree": 0}, "on_each_pair's_order": {"agree": 3, "disagree": 0}, "mean_difference": -11.5, "mean_absolute_difference_as_percent_of_the_mean_size": 19.3, "mean_absolute_difference_in_changes_between_members_as_percent_of_their_mean_size": 28.6}, "LC-ωPBE-D3(BJ) against ωB97M-V": {"on_each_member's_sign": {"agree": 3, "disagree": 0}, "on_each_pair's_order": {"agree": 3, "disagree": 0}, "mean_difference": 6.13, "mean_absolute_difference_as_percent_of_the_mean_size": 10.3, "mean_absolute_difference_in_changes_between_members_as_percent_of_their_mean_size": 8.5}, "ωB97M-V in C-PCM against ωB97M-V": {"on_each_member's_sign": {"agree": 3, "disagree": 0}, "on_each_pair's_order": {"agree": 3, "disagree": 0}, "mean_difference": -2.3, "mean_absolute_difference_as_percent_of_the_mean_size": 6.5, "mean_absolute_difference_in_changes_between_members_as_percent_of_their_mean_size": 17.5}}}, {"quantity": "the path's highest free energy above the separate reactants at 25 °C, in kJ/mol", "methods_and_checks": ["Each cluster is a free molecule, whose name gives the bond that breaks after a dash, or as atoms 1 and 2 of its SMILES, and one step's rate isn't a film's etch rate. The functionals' values are def2-TZVPD single points by PySCF 2.15.1, in SMD water unless another continuum is named, on B3LYP-D4's structures, which a learned potential proposed, and with B3LYP-D4's vibrations. Any CCSD(T) is Psi4 1.11's DLPNO, with MP2's correction to the basis limit and ωB97M-V's solvation. The separate reactants are the cluster alone, and the etchant with its waters, each at 1 mol/L but for water, which is pure. Every method's barrier is along the path whose top is the lowest found by ωB97M-V, though it may start from a minimum beside that path, and every method's highest free energy is on that same path, which needn't be the lowest by the other methods. These calculations missed their check against measurements. ωB97M-V's barriers are 13 kJ/mol (17%) off on average for molecules in water, and order 49 of 53 clearly different pairs rightly, but its differences are about as far off as the measured ones are large. Against films' etch rates it's 27 kJ/mol (30%) off for Si, Ge and their compounds, and 44 (54%) too low for metals' oxides. It orders only 24 of 35 clear pairs of films rightly, and wrongly makes nitride faster than silica in dilute HF, and Ge slower than Si in H₂O₂."], "members": [{"member": "Si(OH)₂–NH in the ring Si(OH)₂NH(SiH₂NH)", "ωB97M-V": 34.0, "PBE0-D3(BJ)": 37.8, "r²SCAN-D4": 29.9, "LC-ωPBE-D3(BJ)": 41.1, "CCSD(T)": 38.8, "ωB97M-V in C-PCM": 36.3}, {"member": "Si(OH)₂–NH in the ring Si(OH)₂NH(SiH₂NH)₂", "ωB97M-V": 68.6, "PBE0-D3(BJ)": 64.0, "r²SCAN-D4": 52.7, "LC-ωPBE-D3(BJ)": 72.5, "ωB97M-V in C-PCM": 63.7}, {"member": "Si(OH)₂–NH in the ring Si(OH)₂NH(SiH₂NH)₃", "ωB97M-V": 75.2, "PBE0-D3(BJ)": 76.2, "r²SCAN-D4": 60.8, "LC-ωPBE-D3(BJ)": 82.6, "ωB97M-V in C-PCM": 70.9}], "agreement": {"margin": 4.0, "all methods": {"on_each_member's_sign": {"agree": 3, "disagree": 0}, "on_each_pair's_order": {"agree": 3, "disagree": 0}}, "PBE0-D3(BJ) against ωB97M-V": {"on_each_member's_sign": {"agree": 3, "disagree": 0}, "on_each_pair's_order": {"agree": 3, "disagree": 0}, "mean_difference": 0.0667, "mean_absolute_difference_as_percent_of_the_mean_size": 5.3, "mean_absolute_difference_in_changes_between_members_as_percent_of_their_mean_size": 20.4}, "r²SCAN-D4 against ωB97M-V": {"on_each_member's_sign": {"agree": 3, "disagree": 0}, "on_each_pair's_order": {"agree": 3, "disagree": 0}, "mean_difference": -11.5, "mean_absolute_difference_as_percent_of_the_mean_size": 19.3, "mean_absolute_difference_in_changes_between_members_as_percent_of_their_mean_size": 28.6}, "LC-ωPBE-D3(BJ) against ωB97M-V": {"on_each_member's_sign": {"agree": 3, "disagree": 0}, "on_each_pair's_order": {"agree": 3, "disagree": 0}, "mean_difference": 6.13, "mean_absolute_difference_as_percent_of_the_mean_size": 10.3, "mean_absolute_difference_in_changes_between_members_as_percent_of_their_mean_size": 8.5}, "ωB97M-V in C-PCM against ωB97M-V": {"on_each_member's_sign": {"agree": 3, "disagree": 0}, "on_each_pair's_order": {"agree": 3, "disagree": 0}, "mean_difference": -2.3, "mean_absolute_difference_as_percent_of_the_mean_size": 6.5, "mean_absolute_difference_in_changes_between_members_as_percent_of_their_mean_size": 17.5}}}]}